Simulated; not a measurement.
{"formula": "Ag4MgPd3O8", "space_group": "C2/m", "property": "plasma frequency and Fermi velocity", "method": {"name": "r²SCAN", "program": "The DFT code and BoltzTraP2 26.3.1", "known_error": "In our tests on 28 metals, its plasma frequencies missed the measured ones by 13% in the median and were mostly too high, most of all in the magnets Fe and FeSn, at 1.7 and 2.6 times the measured."}, "notes": ["BoltzTraP2 interpolated the bands from 262 irreducible k-points. The sums over the Fermi surface are at 300 K, without spin–orbit coupling. The plasma frequency is Drude's, unscreened. All electrons are taken to have one mean free path λ, which isn't calculated. Correlations that make electrons heavier are left out.", "These are the figures of the magnetic order that is given, and can change much with that order.", "The remaining notes are on the crystal's structure and ground state.", "Without a U, r²SCAN can turn an insulating oxide or halide with moments into a metal.", "r²SCAN can give a metal moments that are too large, or that the real one lacks, and can choose the wrong order."], "caution": "The crystal's structure or ground state is in some doubt; see the notes after the results.", "structure": {"cell": {"a": 10.81, "b": 6.149, "c": 7.175, "beta": 119.46}, "sites": [["Ag", "2a", 0, 0, 0], ["Ag", "2b", 0, 0.5, 0], ["Ag", "4e", 0.25, 0.25, 0], ["Mg", "2c", 0, 0, 0.5], ["Pd", "2d", 0, 0.5, 0.5], ["Pd", "4f", 0.25, 0.25, 0.5], ["O", "4i", 0.1142, 0, 0.3338], ["O", "4i", 0.3754, 0, 0.6741], ["O", "8j", 0.1394, 0.2554, 0.662]], "relaxed_in": "r²SCAN", "starting_structure": "a guess, made by putting other elements into another crystal's structure, and relaxing or resizing it with learned potentials"}, "values": {"plasma_frequency_eV": 1.97, "rms_fermi_velocity_1e5_m_per_s": 2.67, "resistivity_times_mean_free_path_1e-16_ohm_m2": 35.8, "lowest_plasma_frequency_eV": 1.61, "highest_plasma_frequency_eV": 2.25, "resistivity_times_mean_free_path_along_best_axis_1e-16_ohm_m2": 28.3, "resistivity_times_mean_free_path_along_worst_axis_1e-16_ohm_m2": 54.6, "spin_polarisation_of_current_percent": -19}, "ground_state": {"method": "r²SCAN", "program": "dft", "energy_above_hull_meV_per_atom": 0, "magnetic_order": "ferromagnetic", "kind_of_order_is_decided_in_this_method": false}, "notes_on_the_results": {"notes": ["The plasma frequency is 2.25 eV along b, 2.01 at 20° from [101] and 1.61 at 6° from [10−1], with a root mean square of 1.97.", "The resistivity times λ is 28.3 × 10⁻¹⁶ Ω m² along b, 33.2 at 25° from the normal to the ab plane and 54.6 along [10−1], with a harmonic mean of 35.8.", "The mean plasma frequency is 1.25 eV for the majority spin and 1.52 eV for the minority spin, which add in squares. In these sums the two spins have 0.14 and 0.13 states per eV and atom, with root-mean-square velocities of 2.35 and 2.97 × 10⁵ m/s. With one relaxation time, the current's spin polarisation is 19%, in favour of the minority spin.", "The remaining notes are on the crystal's structure and ground state.", "The crystal's relaxation began in space group R-3m with 16 atoms in the primitive cell, and didn't keep that symmetry.", "The magnetic order is undecided, since the orders that were compared may have ended in different structures or states."]}, "run_times": {"this_property": ["r²SCAN single point with band energies, 3 runs (16 atoms, 1,350 k-points, spin-polarised): from 1.8 min (bands at 262 k-points) to 2.5 min (bands at 320 k-points) on 16 vCPUs (AMD EPYC), summing to 6.0 min.", "BoltzTraP2, band interpolation and Boltzmann transport, 2 runs (16 atoms, 8 bands): 5 s (114 irreducible k-points) and 5 s (262 irreducible k-points) on 4 vCPUs (AMD EPYC).", "Together these used 97 vCPU-minutes."]}}